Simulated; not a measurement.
{"series": "Wet etching by HO₂⁻, as an oxidant, with 3 further water molecules: Si(OH)–SiH₃, with SiH₃ or GeH₃ on the centre", "what_changes": "the number of GeH₃ groups on the centre", "about": "These values are gathered from the members' own records, and the series may have further members that aren't given here. A pair of members is compared in the methods that have both. The methods disagree on it if two put it in opposite orders, each by more than any stated margin, and it's otherwise too close to tell if one is within that margin. Signs are counted likewise. A percentage is null where the mean size is within the margin. Agreement between methods doesn't show that they're right.", "quantities": [{"quantity": "the free-energy barrier at 25 °C, in kJ/mol, as the largest rise from the separate reactants, their complex or an intermediate", "methods_and_checks": ["Each cluster is a free molecule, whose name gives the bond that breaks after a dash, or as atoms 1 and 2 of its SMILES, and one step's rate isn't a film's etch rate. The functionals' values are def2-TZVPD single points by PySCF 2.15.1, in SMD water unless another continuum is named, on B3LYP-D4's structures, which a learned potential proposed, and with B3LYP-D4's vibrations. Any CCSD(T) is Psi4 1.11's DLPNO, with MP2's correction to the basis limit and ωB97M-V's solvation. The separate reactants are the cluster alone, and the etchant with its waters, each at 1 mol/L but for water, which is pure. Every method's barrier is along the path whose top is the lowest found by ωB97M-V, though it may start from a minimum beside that path, and every method's highest free energy is on that same path, which needn't be the lowest by the other methods. These calculations missed their check against measurements. ωB97M-V's barriers are 13 kJ/mol (17%) off on average for molecules in water, and order 49 of 53 clearly different pairs rightly, but its differences are about as far off as the measured ones are large. Against films' etch rates it's 27 kJ/mol (30%) off for Si, Ge and their compounds, and 44 (54%) too low for metals' oxides. It orders only 24 of 35 clear pairs of films rightly, and wrongly makes nitride faster than silica in dilute HF, and Ge slower than Si in H₂O₂.", "In our oxidations by peroxides, ωB97M-V is on average 14 kJ/mol (about 12% of the barrier) above CCSD(T) at 100 highest saddles whose O–O is over 1.7 Å, by up to 49, but on average level with it at 292 shorter ones. So a barrier with a long O–O is probably too high, and its choice between two mechanisms with unlike O–O lengths is unreliable.", "The products' complex is the lowest oxidised form that was found, which may lie further steps beyond the last saddle."], "members": [{"member": "Si(SiH₃)₂(OH)–SiH₃", "note": "Oxidation in several steps.", "ωB97M-V": 30.6, "PBE0-D3(BJ)": 41.8, "r²SCAN-D4": 37.4, "LC-ωPBE-D3(BJ)": 54.2, "CCSD(T)": 37.2, "ωB97M-V in C-PCM": 30.5}, {"member": "Si(GeH₃)(SiH₃)(OH)–SiH₃", "note": "Oxidation in several steps.", "ωB97M-V": 32.9, "PBE0-D3(BJ)": 43.9, "r²SCAN-D4": 38.3, "LC-ωPBE-D3(BJ)": 54.2, "ωB97M-V in C-PCM": 27.4}, {"member": "Si(GeH₃)₂(OH)–SiH₃", "note": "Oxidation in several steps.", "ωB97M-V": 44.8, "PBE0-D3(BJ)": 46.5, "r²SCAN-D4": 41.2, "LC-ωPBE-D3(BJ)": 72.6, "ωB97M-V in C-PCM": 39.8}], "agreement": {"margin": 4.0, "all methods": {"on_each_member's_sign": {"agree": 3, "disagree": 0}, "on_each_pair's_order": {"agree": 0, "disagree": 0, "too_close_to_tell": 3}}, "PBE0-D3(BJ) against ωB97M-V": {"on_each_member's_sign": {"agree": 3, "disagree": 0}, "on_each_pair's_order": {"agree": 1, "disagree": 0, "too_close_to_tell": 2}, "mean_difference": 7.97, "mean_absolute_difference_as_percent_of_the_mean_size": 22.1, "mean_absolute_difference_in_changes_between_members_as_percent_of_their_mean_size": 66.9}, "r²SCAN-D4 against ωB97M-V": {"on_each_member's_sign": {"agree": 3, "disagree": 0}, "on_each_pair's_order": {"agree": 0, "disagree": 0, "too_close_to_tell": 3}, "mean_difference": 2.87, "mean_absolute_difference_as_percent_of_the_mean_size": 14.6, "mean_absolute_difference_in_changes_between_members_as_percent_of_their_mean_size": 73.2}, "LC-ωPBE-D3(BJ) against ωB97M-V": {"on_each_member's_sign": {"agree": 3, "disagree": 0}, "on_each_pair's_order": {"agree": 2, "disagree": 0, "too_close_to_tell": 1}, "mean_difference": 24.2, "mean_absolute_difference_as_percent_of_the_mean_size": 67.1, "mean_absolute_difference_in_changes_between_members_as_percent_of_their_mean_size": 45.8}, "ωB97M-V in C-PCM against ωB97M-V": {"on_each_member's_sign": {"agree": 3, "disagree": 0}, "on_each_pair's_order": {"agree": 2, "disagree": 0, "too_close_to_tell": 1}, "mean_difference": -3.53, "mean_absolute_difference_as_percent_of_the_mean_size": 9.8, "mean_absolute_difference_in_changes_between_members_as_percent_of_their_mean_size": 38.0}}}, {"quantity": "the path's highest free energy above the separate reactants at 25 °C, in kJ/mol", "methods_and_checks": ["Each cluster is a free molecule, whose name gives the bond that breaks after a dash, or as atoms 1 and 2 of its SMILES, and one step's rate isn't a film's etch rate. The functionals' values are def2-TZVPD single points by PySCF 2.15.1, in SMD water unless another continuum is named, on B3LYP-D4's structures, which a learned potential proposed, and with B3LYP-D4's vibrations. Any CCSD(T) is Psi4 1.11's DLPNO, with MP2's correction to the basis limit and ωB97M-V's solvation. The separate reactants are the cluster alone, and the etchant with its waters, each at 1 mol/L but for water, which is pure. Every method's barrier is along the path whose top is the lowest found by ωB97M-V, though it may start from a minimum beside that path, and every method's highest free energy is on that same path, which needn't be the lowest by the other methods. These calculations missed their check against measurements. ωB97M-V's barriers are 13 kJ/mol (17%) off on average for molecules in water, and order 49 of 53 clearly different pairs rightly, but its differences are about as far off as the measured ones are large. Against films' etch rates it's 27 kJ/mol (30%) off for Si, Ge and their compounds, and 44 (54%) too low for metals' oxides. It orders only 24 of 35 clear pairs of films rightly, and wrongly makes nitride faster than silica in dilute HF, and Ge slower than Si in H₂O₂.", "In our oxidations by peroxides, ωB97M-V is on average 14 kJ/mol (about 12% of the barrier) above CCSD(T) at 100 highest saddles whose O–O is over 1.7 Å, by up to 49, but on average level with it at 292 shorter ones. So a barrier with a long O–O is probably too high, and its choice between two mechanisms with unlike O–O lengths is unreliable.", "The products' complex is the lowest oxidised form that was found, which may lie further steps beyond the last saddle."], "members": [{"member": "Si(SiH₃)₂(OH)–SiH₃", "ωB97M-V": 29.7, "PBE0-D3(BJ)": 35.8, "r²SCAN-D4": 28.7, "LC-ωPBE-D3(BJ)": 54.2, "CCSD(T)": 35.8, "ωB97M-V in C-PCM": 24.6}, {"member": "Si(GeH₃)(SiH₃)(OH)–SiH₃", "ωB97M-V": 30.6, "PBE0-D3(BJ)": 36.5, "r²SCAN-D4": 28.3, "LC-ωPBE-D3(BJ)": 53.9, "ωB97M-V in C-PCM": 21.1}, {"member": "Si(GeH₃)₂(OH)–SiH₃", "ωB97M-V": 42.1, "PBE0-D3(BJ)": 38.9, "r²SCAN-D4": 30.9, "LC-ωPBE-D3(BJ)": 71.9, "ωB97M-V in C-PCM": 31.8}], "agreement": {"margin": 4.0, "all methods": {"on_each_member's_sign": {"agree": 3, "disagree": 0}, "on_each_pair's_order": {"agree": 0, "disagree": 0, "too_close_to_tell": 3}}, "PBE0-D3(BJ) against ωB97M-V": {"on_each_member's_sign": {"agree": 3, "disagree": 0}, "on_each_pair's_order": {"agree": 0, "disagree": 0, "too_close_to_tell": 3}, "mean_difference": 2.93, "mean_absolute_difference_as_percent_of_the_mean_size": 14.8, "mean_absolute_difference_in_changes_between_members_as_percent_of_their_mean_size": 75.0}, "r²SCAN-D4 against ωB97M-V": {"on_each_member's_sign": {"agree": 3, "disagree": 0}, "on_each_pair's_order": {"agree": 0, "disagree": 0, "too_close_to_tell": 3}, "mean_difference": -4.83, "mean_absolute_difference_as_percent_of_the_mean_size": 14.2, "mean_absolute_difference_in_changes_between_members_as_percent_of_their_mean_size": 82.3}, "LC-ωPBE-D3(BJ) against ωB97M-V": {"on_each_member's_sign": {"agree": 3, "disagree": 0}, "on_each_pair's_order": {"agree": 2, "disagree": 0, "too_close_to_tell": 1}, "mean_difference": 25.9, "mean_absolute_difference_as_percent_of_the_mean_size": 75.8, "mean_absolute_difference_in_changes_between_members_as_percent_of_their_mean_size": 52.4}, "ωB97M-V in C-PCM against ωB97M-V": {"on_each_member's_sign": {"agree": 3, "disagree": 0}, "on_each_pair's_order": {"agree": 2, "disagree": 0, "too_close_to_tell": 1}, "mean_difference": -8.3, "mean_absolute_difference_as_percent_of_the_mean_size": 24.3, "mean_absolute_difference_in_changes_between_members_as_percent_of_their_mean_size": 41.9}}}]}